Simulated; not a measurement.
{"property": "how strain changes a point defect's energies", "host": "silicon", "formula": "Si", "defect": "an interstitial Sc", "symbol": "Sc_i", "method": "Plane-wave PAW DFT, in a supercell of 256 sites with one k-point away from Γ, Gaussian smearing of 0.01 eV and no symmetry, at 0 K and without vibrations, dispersion or spin–orbit coupling. Each charge starts from its own lowest site, structure and spin, which a search of many sites, rebonded shapes and random moves had found in r²SCAN and HSE06, without strain. Other low shapes or spins were tried again here, and any that came lower was taken. HSE06 relaxed the atoms to 0.005 eV/Å without strain, and to 0.01 at each strain of the series. DD-r²SCAN and r²SCAN each moved the atoms again, without strain. Each method has its own lattice and elastic constants, and its cutoff's middle is 390 eV in HSE06, 450 eV in DD-r²SCAN and 450 eV in r²SCAN. DD-r²SCAN is a dielectric-dependent global hybrid on r²SCAN, whose 8.5% of exact exchange is the inverse of r²SCAN's optical permittivity. G₀W₀ gives only the slope of the host's gap, on r²SCAN's orbitals and lattice and among 6×6×6 k-points, and warned that its gap or screening isn't converged. Each relaxed cell was searched for lower electronic states, with an open shell's net spin held. A strained one starts from the unstrained structure and magnetic order, so another form may come lower under strain. Dipoles come from the stress less the perfect supercell's, averaged over the defect's own symmetry. Charged formation energies have Kumagai and Oba's correction, with r²SCAN's static permittivity and its slope in the strain. Their dipoles take the band edge's own slope, in place of the program's estimated offset.", "known_error": "Against measurements, and as a share of their mean size, HSE06 missed the volumes of 12 dopants in Si, Ge, GaAs and diamond by 20% on average, the pressure shifts of 16 levels in Si, Ge, GaAs and InP by 19%, and the traceless dipoles of 6 defects in Si and diamond by 26%, with every clear sign right. Most of those levels' shifts are largely the band's own. No other host was checked, and so no oxide or nitride.", "definitions": "Strain and stress are positive in tension. The conventional cell's a lies along x and its b in the plane of x and y, and tensors are listed as xx, yy, zz, yz, xz and xy. The elastic dipole is minus the formation energy's slope in the strain, with the atoms' chemical potentials fixed. The relaxation volume is that energy's slope in the pressure, where 1 Å³ is 6.24 meV/GPa. It's the crystal's change of volume at a fixed number of sites. An atom's listed neighbours are only its nearest, and may leave out bonds that are over about a tenth longer. A charged defect's values depend on where its electrons go, and have the Fermi level tied to the valence band's top unless they name the conduction band. Where a strain splits either edge, dipoles and slopes take its mean, while the series takes the highest valence state and the lowest conduction one. Under biaxial strain the crystal is a film on the named plane with a free face, and under uniaxial stress a bar along the named direction with free sides, both by linear elasticity. Slopes are for the printed orientation under each equivalent plane or direction. The series takes at each sign the one that lowers the energy most, as if the defect could turn. Each charge is oriented and turned by itself, so the difference of two charges' printed slopes needn't be a level's.", "notes": ["At the charge +1: Another spin lay close in the search, so the spin is uncertain.", "At the charge 0: Another spin lay close in the search, so the spin is uncertain."], "host_crystal": {"space_group": "Fd-3m", "a_b_c_Å": {"HSE06": [5.439, 5.439, 5.439], "DD-r²SCAN": [5.438, 5.438, 5.438], "r²SCAN": [5.444, 5.444, 5.444]}, "volume_per_atom_Å3": {"HSE06": 20.11, "DD-r²SCAN": 20.1, "r²SCAN": 20.17}, "bulk_modulus_GPa": {"HSE06": 98, "DD-r²SCAN": 99, "r²SCAN": 97}, "elastic_constants_in_HSE06_GPa": {"C11": 169, "C12": 63, "C44": 81}, "band_gap_eV": {"HSE06": 1.14, "DD-r²SCAN": 1.13, "r²SCAN": 0.77}, "gap_under_pressure_meV_per_GPa": {"HSE06": -17.8, "DD-r²SCAN": -17.0, "r²SCAN": -17.7, "G₀W₀": -15.4}, "dipole_to_add_per_unit_charge_for_the_conduction_band_in_HSE06_eV": [-1.7, -1.7, -1.7, 0.0, 0.0, 0.0]}, "states": [{"charge": 3, "net_spin_μB": 0, "structure_in_HSE06": {"point_group_within_0.04_Å": "-43m", "in_words": "One Sc lies between the sites, with 4 Si at 2.53 Å and 6 Si at 2.80 Å.", "nearest_atoms_Å": ["Sc 0.00 0.00 0.00", "Si -1.46 -1.46 -1.46", "Si 1.46 1.46 -1.46", "Si 1.46 -1.46 1.46", "Si -1.46 1.46 1.46", "Si 0.00 0.00 -2.80", "Si 0.00 -2.80 0.00", "Si 0.00 0.00 2.80", "Si -2.80 0.00 0.00", "Si 0.00 2.80 0.00", "Si 2.80 0.00 0.00"]}, "Bader_charges_and_volumes_in_HSE06": "Sc +1.51 e and 10.3 Å³", "elastic_dipole_eV": {"HSE06": [11.0, 11.0, 11.0, 0.0, 0.0, 0.0], "DD-r²SCAN": [11.1, 11.1, 11.1, 0.0, 0.0, 0.0], "r²SCAN": [11.0, 11.0, 11.0, 0.0, 0.0, 0.0]}, "relaxation_volume_Å3": {"HSE06": 17.9, "DD-r²SCAN": 18.0, "r²SCAN": 18.2}, "relaxation_volume_with_the_Fermi_level_at_the_conduction_band_Å3": {"HSE06": 9.4, "DD-r²SCAN": 9.9, "r²SCAN": 9.7}, "slopes_of_the_formation_energy": {"meV_per_%_of_biaxial_strain": {"(0 0 1), (0 1 0), (1 0 0)": {"HSE06": -138, "DD-r²SCAN": -141, "r²SCAN": -139}}, "meV_per_%_of_strain_under_uniaxial_stress": {"[1 1 0], [1 -1 0], [1 0 -1], [0 1 1], [1 0 1], [0 1 -1]": {"HSE06": -65, "DD-r²SCAN": -66, "r²SCAN": -65}}}}, {"charge": 2, "net_spin_μB": 1, "structure_in_HSE06": {"point_group_within_0.04_Å": "3m", "in_words": "One Sc lies between the sites, with 4 Si at 2.48 to 2.54 Å and 6 Si at 2.77 to 2.82 Å. The largest moments, in μB, are 0.35 on Sc.", "nearest_atoms_Å": ["Sc 0.00 0.00 0.00", "Si 1.43 1.44 -1.44", "Si -1.45 -1.45 -1.49", "Si 1.49 -1.45 1.45", "Si -1.45 1.49 1.45", "Si -0.01 -0.01 2.77", "Si -0.01 -2.77 0.01", "Si -2.77 -0.01 0.01", "Si -0.02 -0.02 -2.82", "Si 2.82 -0.02 0.02", "Si -0.02 2.82 0.02"]}, "Bader_charges_and_volumes_in_HSE06": "Sc +1.38 e and 10.7 Å³", "elastic_dipole_eV": {"HSE06": [9.8, 9.8, 9.8, 0.2, 0.2, -0.2], "DD-r²SCAN": [10.0, 10.0, 10.0, 0.2, 0.2, -0.2], "r²SCAN": [9.8, 9.8, 9.8, 0.1, 0.1, -0.1]}, "relaxation_volume_Å3": {"HSE06": 16.0, "DD-r²SCAN": 16.2, "r²SCAN": 16.2}, "relaxation_volume_with_the_Fermi_level_at_the_conduction_band_Å3": {"HSE06": 10.3, "DD-r²SCAN": 10.7, "r²SCAN": 10.6}, "slopes_of_the_formation_energy": {"meV_per_%_of_biaxial_strain": {"(0 0 1), (0 1 0), (1 0 0)": {"HSE06": -123, "DD-r²SCAN": -127, "r²SCAN": -124}}, "meV_per_%_of_strain_under_uniaxial_stress": {"[1 1 0], [1 0 -1], [0 1 -1]": {"HSE06": -56, "DD-r²SCAN": -57, "r²SCAN": -57}, "[1 -1 0], [0 1 1], [1 0 1]": {"HSE06": -59, "DD-r²SCAN": -61, "r²SCAN": -60}}}}, {"charge": 1, "net_spin_μB": 2, "structure_in_HSE06": {"point_group_within_0.04_Å": "3m", "in_words": "One Sc lies between the sites, with 4 Si at 2.50 to 2.55 Å and 6 Si at 2.76 to 2.82 Å. The largest moments, in μB, are 0.57 on Sc, 0.10 on Si, 0.10 on Si and 0.10 on Si.", "nearest_atoms_Å": ["Sc 0.00 0.00 0.00", "Si -1.46 -1.42 -1.46", "Si 1.42 1.46 -1.46", "Si -1.46 1.46 1.42", "Si 1.47 -1.47 1.47", "Si 0.02 -0.02 2.76", "Si 2.76 -0.02 0.02", "Si 0.02 -2.76 0.02", "Si -2.82 0.00 0.00", "Si 0.00 0.00 -2.82", "Si 0.01 2.82 0.01"]}, "Bader_charges_and_volumes_in_HSE06": "Sc +1.29 e and 10.9 Å³", "elastic_dipole_eV": {"HSE06": [8.3, 8.3, 8.3, -0.6, 0.6, -0.6], "DD-r²SCAN": [8.6, 8.6, 8.6, -0.6, 0.6, -0.6], "r²SCAN": [8.4, 8.4, 8.4, -0.6, 0.6, -0.6]}, "relaxation_volume_Å3": {"HSE06": 13.6, "DD-r²SCAN": 14.0, "r²SCAN": 13.9}, "relaxation_volume_with_the_Fermi_level_at_the_conduction_band_Å3": {"HSE06": 10.8, "DD-r²SCAN": 11.2, "r²SCAN": 11.1}, "slopes_of_the_formation_energy": {"meV_per_%_of_biaxial_strain": {"(0 0 1), (0 1 0), (1 0 0)": {"HSE06": -105, "DD-r²SCAN": -109, "r²SCAN": -107}}, "meV_per_%_of_strain_under_uniaxial_stress": {"[1 1 0], [1 0 -1], [0 1 1]": {"HSE06": -43, "DD-r²SCAN": -45, "r²SCAN": -44}, "[1 -1 0], [1 0 1], [0 1 -1]": {"HSE06": -55, "DD-r²SCAN": -58, "r²SCAN": -56}}}}, {"charge": 0, "net_spin_μB": 3, "structure_in_HSE06": {"point_group_within_0.04_Å": "-43m", "in_words": "One Sc lies between the sites, with 4 Si at 2.50 Å and 6 Si at 2.78 Å. The largest moments, in μB, are 0.70 on Sc, 0.12 on Si, 0.12 on Si and 0.12 on Si.", "nearest_atoms_Å": ["Sc 0.00 0.00 0.00", "Si -1.44 -1.44 1.44", "Si 1.44 1.44 1.44", "Si 1.44 -1.44 -1.44", "Si -1.44 1.44 -1.44", "Si 0.00 0.00 2.78", "Si 0.00 -2.78 0.00", "Si 0.00 0.00 -2.78", "Si 2.78 0.00 0.00", "Si 0.00 2.78 0.00", "Si -2.78 0.00 0.00"]}, "Bader_charges_and_volumes_in_HSE06": "Sc +1.24 e and 11.0 Å³", "elastic_dipole_eV": {"HSE06": [6.6, 6.6, 6.6, 0.0, 0.0, 0.0], "DD-r²SCAN": [7.0, 7.0, 7.0, 0.0, 0.0, 0.0], "r²SCAN": [6.8, 6.8, 6.8, 0.0, 0.0, 0.0]}, "relaxation_volume_Å3": {"HSE06": 10.8, "DD-r²SCAN": 11.3, "r²SCAN": 11.2}, "slopes_of_the_formation_energy": {"meV_per_%_of_biaxial_strain": {"(0 0 1), (0 1 0), (1 0 0)": {"HSE06": -83, "DD-r²SCAN": -88, "r²SCAN": -86}}, "meV_per_%_of_strain_under_uniaxial_stress": {"[1 1 0], [1 -1 0], [1 0 -1], [0 1 1], [1 0 1], [0 1 -1]": {"HSE06": -39, "DD-r²SCAN": -41, "r²SCAN": -40}}}}], "levels": [{"transition": "(+3/+2)", "notes": ["In r²SCAN it lies outside the gap."], "above_the_valence_band_eV": {"HSE06": 0.11, "DD-r²SCAN": 0.07, "r²SCAN": -0.09}, "growth_of_its_distance_from_the_valence_band_meV_per_GPa": {"HSE06": -12, "DD-r²SCAN": -11, "r²SCAN": -12}, "growth_of_its_distance_from_the_conduction_band_meV_per_GPa": {"HSE06": -6, "DD-r²SCAN": -6, "r²SCAN": -6}}, {"transition": "(+2/+1)", "above_the_valence_band_eV": {"HSE06": 0.55, "DD-r²SCAN": 0.47, "r²SCAN": 0.27}, "growth_of_its_distance_from_the_valence_band_meV_per_GPa": {"HSE06": -15, "DD-r²SCAN": -14, "r²SCAN": -14}, "growth_of_its_distance_from_the_conduction_band_meV_per_GPa": {"HSE06": -3, "DD-r²SCAN": -3, "r²SCAN": -3}}, {"transition": "(+1/0)", "above_the_valence_band_eV": {"HSE06": 0.93, "DD-r²SCAN": 0.85, "r²SCAN": 0.6}, "growth_of_its_distance_from_the_valence_band_meV_per_GPa": {"HSE06": -17, "DD-r²SCAN": -17, "r²SCAN": -17}, "growth_of_its_distance_from_the_conduction_band_meV_per_GPa": {"HSE06": 0, "DD-r²SCAN": 0, "r²SCAN": -1}}], "agreement_of_the_methods": "Each of the defect's volumes and slopes has 3 methods. Of the 21 that aren't close to zero, they agree on every sign, and their range is a median 4% of the largest size. They agree on the order of the charges' volumes.", "series_in_HSE06": {"hydrostatic_pressure": {"volume_change_%": [-1.5, 0.0, 1.5], "pressure_GPa": [1.52, 0.0, -1.42], "band_gap_eV": [1.109, 1.136, 1.162], "charge_+3": {"change_in_formation_energy_meV": [168, 0, -161], "the_same_at_the_conduction_band_meV": [87, 0, -83], "mean_distance_from_Sc_to_its_10_nearest_Si_Å": [2.681, 2.694, 2.707]}, "charge_+2": {"change_in_formation_energy_meV": [150, 0, -144], "the_same_at_the_conduction_band_meV": [96, 0, -92], "mean_distance_from_Sc_to_its_7_nearest_Si_Å": [2.618, 2.63, 2.642]}, "charge_+1": {"change_in_formation_energy_meV": [128, 0, -122], "the_same_at_the_conduction_band_meV": [101, 0, -96], "mean_distance_from_Sc_to_its_7_nearest_Si_Å": [2.608, 2.62, 2.631]}, "charge_0": {"change_in_formation_energy_meV": [101, 0, -97], "mean_distance_from_Sc_to_its_10_nearest_Si_Å": [2.658, 2.671, 2.684]}, "(+3/+2)_above_the_valence_band_eV": [0.093, 0.11, 0.127], "(+2/+1)_above_the_valence_band_eV": [0.529, 0.551, 0.573], "(+1/0)_above_the_valence_band_eV": [0.9, 0.927, 0.952]}, "biaxial_strain_on_(0 0 1)_unless_another_is_named": {"strain_%": [-2.0, -1.0, 0.0, 1.0, 2.0], "stress_GPa": [-3.92, -1.9, 0.0, 1.8, 3.49], "volume_change_per_unit_strain": 1.26, "band_gap_eV": [0.89, 1.015, 1.136, 0.965, 0.799], "rise_of_the_valence_top_beyond_its_mean_slope_meV": [97, 46, 0, 86, 169], "what_spin–orbit_coupling_would_add_to_that_rise_meV": [0, 0, 0, -14, -16], "charge_+3": {"change_in_formation_energy_meV": [565, 275, 0, 120, 234], "the_same_at_the_conduction_band_meV": [-173, -88, 0, -393, -778], "mean_distance_from_Sc_to_its_10_nearest_Si_Å": [2.673, 2.683, 2.694, 2.705, 2.716]}, "charge_+2": {"change_in_formation_energy_meV": [410, 202, 0, 37, 51], "the_same_at_the_conduction_band_meV": [-82, -40, 0, -305, -623], "mean_distance_from_Sc_to_its_7_nearest_Si_Å": [2.616, 2.625, 2.63, 2.643, 2.66]}, "charge_+1": {"change_in_formation_energy_meV": [250, 136, 0, -32, -72], "the_same_at_the_conduction_band_meV": [4, 15, 0, -203, -409], "mean_distance_from_Sc_to_its_7_nearest_Si_Å": [2.611, 2.614, 2.62, 2.635, 2.645]}, "charge_0": {"change_in_formation_energy_meV": [172, 85, 0, -82, -161], "mean_distance_from_Sc_to_its_10_nearest_Si_Å": [2.65, 2.661, 2.671, 2.682, 2.692]}, "(+3/+2)_above_the_valence_band_eV": [-0.045, 0.038, 0.11, 0.027, -0.073], "notes": ["At -2% and +2%, (+3/+2) lies in the valence band, so the charge +3 isn't stable in the gap there, though the supercell holds it.", "At +2%, (+1/0) lies in the conduction band, so the charge 0 isn't stable in the gap there, though the supercell holds it."], "(+2/+1)_above_the_valence_band_eV": [0.391, 0.484, 0.551, 0.482, 0.429], "(+1/0)_above_the_valence_band_eV": [0.849, 0.876, 0.927, 0.877, 0.837]}, "uniaxial_stress_along_[1 1 0]_unless_another_is_named": {"strain_%": [-1.0, 0.0, 1.0], "stress_GPa": [-1.76, 0.0, 1.7], "volume_change_per_unit_strain": 0.59, "band_gap_eV": [1.027, 1.136, 1.048], "rise_of_the_valence_top_beyond_its_mean_slope_meV": [74, 0, 40], "what_spin–orbit_coupling_would_add_to_that_rise_meV": [-13, 0, -5], "charge_+3": {"change_in_formation_energy_meV": [285, 0, 54], "the_same_at_the_conduction_band_meV": [-42, 0, -210], "mean_distance_from_Sc_to_its_10_nearest_Si_Å": [2.689, 2.694, 2.699]}, "charge_+2": {"direction": ["[1 1 0]", null, "[1 -1 0]"], "change_in_formation_energy_meV": [200, 0, 16], "the_same_at_the_conduction_band_meV": [-18, 0, -160], "mean_distance_from_Sc_to_its_7_nearest_Si_Å": [2.626, 2.63, 2.635]}, "charge_+1": {"direction": ["[1 1 0]", null, "[1 -1 0]"], "change_in_formation_energy_meV": [113, 0, -25], "the_same_at_the_conduction_band_meV": [4, 0, -113], "mean_distance_from_Sc_to_its_7_nearest_Si_Å": [2.614, 2.62, 2.626]}, "charge_0": {"change_in_formation_energy_meV": [33, 0, -45], "mean_distance_from_Sc_to_its_10_nearest_Si_Å": [2.666, 2.671, 2.676]}, "(+3/+2)_above_the_valence_band_eV": [0.025, 0.11, 0.073], "(+2/+1)_above_the_valence_band_eV": [0.465, 0.551, 0.511], "(+1/0)_above_the_valence_band_eV": [0.846, 0.927, 0.906]}}, "run_times": ["HSE06 relaxation and search for lower states of the perfect supercell, in the DFT code (256 atoms): 30 s on one H200.", "HSE06 relaxation and search for lower states, in the DFT code, 4 runs (257 atoms): 40 to 50 s each on one H200.", "HSE06 relaxations and searches for lower states under strain of the perfect supercell, in the DFT code, 2 runs (256 atoms): 59 to 105 s each on one H100.", "HSE06 relaxations and searches for lower states under strain of the perfect supercell, in the DFT code, 2 runs (256 atoms): 61 to 65 s each on one H200.", "HSE06 relaxations and searches for lower states under strain, in the DFT code, 4 runs (257 atoms): 251 to 406 s each on one H200.", "r²SCAN relaxation and search for lower states of the perfect supercell, in the DFT code (256 atoms): 158 s on 16 vCPUs (AMD EPYC).", "r²SCAN relaxation, in the DFT code, 4 runs (257 atoms): 129 to 788 s each on 8 vCPUs (AMD EPYC, Intel Xeon).", "HSE06 relaxation, in the DFT code, 4 runs (257 atoms): 14 to 25 s each on one H200.", "DD-r²SCAN relaxation and search for lower states of the perfect supercell, in the DFT code (256 atoms): 47 s on one H200.", "DD-r²SCAN relaxation and search for lower states, in the DFT code, 3 runs (257 atoms): 52 to 65 s each on one H200.", "DD-r²SCAN relaxation and search for lower states, in the DFT code (257 atoms): 67 s on one H100.", "r²SCAN relaxation and search for lower states, in the DFT code, 4 runs (257 atoms): 205 to 513 s each on 16 vCPUs (AMD EPYC, Intel Xeon)."]}